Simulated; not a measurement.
{"material": "Pbca PdSe₂(001) on Cmc2₁ HfGeTe₄(010)", "family": "junctions of semiconductors and insulators", "design": {"substrate": "HfGeTe4", "film": "PdSe2", "fit": 1}, "method": "One abrupt interface between two stoichiometric slabs in vacuum, at 0 K, with the film strained to the substrate. Indices are on the axes of each space group's standard setting. Each crystal was relaxed beforehand in r²SCAN+rVV10 in VASP. The learned potential PET-MAD ranked its faces and endings, and with D3 chose the arrangement, and but for magnetic metals and some other magnets set the film's thinning and inner displacements and each slab's far face, which DFT holds as they are. r²SCAN+rVV10 in our DFT code (PAW, 480 eV, dipole correction) relaxed up to 6 Å on each side of the interface, and the same atoms of each slab alone, for up to three pairs of endings. The values are those of the pair with the highest work of separation less the cost of its two cuts, which is the potential's less what the bare slabs gain in DFT. Band edges are those of the unstrained bulk crystals in HSE06, plus any spin–orbit shift, lined up by the atoms' potentials in each slab's middle, and followed to the interface along any field there. The spin–orbit shifts of HfGeTe₄ and PdSe₂ are HSE06's own, on that build. They're how far the whole zone's edges move, against the mean potential, when the coupling is turned on.", "check_against_measurements": {"summary": "The valence offsets were compared with published measurements on 103 pairs, whatever face was measured, and the conduction offsets on 40, many of them derived from measured gaps. They were 0.91 and 0.93 eV off (root mean square). Half of the valence offsets were within 0.38 eV, but 19 missed by over 1 eV, and the worst by 3.9 eV. Sorted afterwards, those with a face that is said to be made neutral by a partly filled plane, or with a warning of a field, did no better than predicting no change, and those with a gap of over 6 eV were about 1.2 eV off. The work and the dipole are unchecked. About a fifth of the library was added after this comparison: most of its magnets, ordered alloys and semimetals, every crystal of over 24 atoms, and those with Pr, Nd or a noble gas.", "properties": {"valence offset": {"bar": "missed, with a mean error in a change of 0.92 eV, against a bar of 0.35 and 1.76 for predicting no change", "least_change_taken_as_resolved": "0.95 eV"}, "conduction offset": {"bar": "missed, with a mean error in a change of 0.70 eV, against a bar of 0.35 and 1.42 for predicting no change", "least_change_taken_as_resolved": "0.95 eV"}}}, "known_limit": "Our DFT code often warns that a k-mesh, which is shifted off Γ, lacks the crystal's symmetry. For 107 bulk crystals with that warning, the HSE06 gaps were within 0.1 eV of VASP's. Its effect on the slabs is untested.", "warnings": ["Nothing tests how far the two crystals would react in time, or whether this interface could be grown. Other faces, endings or oxygen contents can give very different values."], "caution": "Some of these results are doubtful; see the notes after them.", "substrate": {"formula": "HfGeTe4", "space_group": "Cmc2_1", "lattice_lengths_A": [3.98, 16.195, 11.036], "face": "(010)", "cells_in_the_ending": 1, "outer_planes_before_relaxing": "Te, Te at 1.3 Å, Te at 1.6 Å, Hf at 2.2 Å", "on_the_relaxed_bare_face": "each element's outermost atom lies at a depth of 0.0 Å for Te, 2.1 Å for Hf and 3.3 Å for Ge", "hse06_gap_eV": 0.62, "r2scan_rvv10_gap_without_spin_orbit_coupling_eV": 0.48, "spin_orbit_coupling_included": true, "bare_ionisation_energy_eV": 4.63, "bare_electron_affinity_eV": 4.01}, "film": {"formula": "PdSe2", "space_group": "Pbca", "lattice_lengths_A": [5.777, 5.901, 7.745], "face": "(001)", "cells_in_the_ending": 1, "outer_planes_before_relaxing": "Se₂, Pd₂ at 0.7 Å, Se₂ at 1.4 Å", "on_the_relaxed_bare_face": "each element's outermost atom lies at a depth of 0.0 Å for Se and 0.8 Å for Pd", "note": "The lattice lengths are the unstrained crystal's, and the bare levels the strained film's.", "hse06_gap_eV": 0.6, "r2scan_rvv10_gap_without_spin_orbit_coupling_eV": 0.07, "spin_orbit_coupling_included": true, "bare_ionisation_energy_eV": 4.99, "bare_electron_affinity_eV": 4.39}, "fit": "4 cells of PdSe₂(001) on 3 of HfGeTe₄(010), with [100] along [001], in 131.8 Å² and 252 atoms; the film is strained by +1.2% and −4.5% in the plane and +3.8% along its normal", "values": {"valence_offset_eV": -0.38, "conduction_offset_eV": -0.4, "work_of_separation_J_per_m2": 0.25, "shortest_distance_across_A": 3.26, "interface_dipole_eV": -0.02, "alignment": "staggered (type II), with the lower conduction edge in PdSe₂ and the higher valence edge in HfGeTe₄"}, "standard_errors": {}, "definitions": {"valence_offset_eV": "The film's valence edge less the substrate's.", "conduction_offset_eV": "The film's conduction edge less the substrate's.", "work_of_separation_J_per_m2": "The energy to part the interface into two relaxed slabs, with the film still strained.", "shortest_distance_across_A": "The shortest distance between an atom of the substrate and one of the film.", "interface_dipole_eV": "How far joining raises the film's levels against the substrate's, from where a common vacuum level puts them."}, "search": ["the learned potential PET-MAD, with D3's dispersion, relaxed 32 placings, and has a work of separation of 0.27 J/m² for this one", "HfGeTe₄ ends, before relaxing and in one cell of its face, in Te, Te at 1.3 Å, Te at 1.6 Å, Hf at 2.2 Å", "PdSe₂ ends, before relaxing and in one cell of its face, in Se₂, Pd₂ at 0.7 Å, Se₂ at 1.4 Å"], "other_endings": [], "bonding": "shortest distance across 3.26 Å (Se–Te, the film's atom first); contacts within 1.17 times their covalent radii and 0.7 Å of both atoms' shortest: none", "structure": {"cell_A": [[0.0, 11.036, 0.0], [-11.941, 0.0, 0.0], [0.0, 0.0, 60.48]], "symbols": "Te Te Te Hf Te Ge Ge Te Hf Te Te Te Te Te Te Hf Te Ge Ge Te Hf Te Te Te Te Te Te Hf Te Ge Ge Te Hf Te Te Te Te Te Te Hf Te Ge Ge Te Hf Te Te Te Te Te Te Hf Te Ge Ge Te Hf Te Te Te Te Te Te Hf Te Ge Ge Te Hf Te Te Te Te Te Te Hf Te Ge Ge Te Hf Te Te Te Te Te Te Hf Te Ge Ge Te Hf Te Te Te Te Te Te Hf Te Ge Ge Te Hf Te Te Te Se Se Pd Pd Se Se Se Se Pd Pd Se Se Se Se Pd Pd Se Se Se Se Pd Pd Se Se Se Se Pd Pd Se Se Se Se Pd Pd Se Se Se Se Pd Pd Se Se Se Se Pd Pd Se Se Se Se Pd Pd Se Se Se Se Pd Pd Se Se Se Se Pd Pd Se Se Se Se Pd Pd Se Se Se Se Pd Pd Se Se Se Se Pd Pd Se Se Se Se Pd Pd Se Se Se Se Pd Pd Se Se Se Se Pd Pd Se Se Se Se Pd Pd Se Se Se Se Pd Pd Se Se Se Se Pd Pd Se Se Se Se Pd Pd Se Se Se Se Pd Pd Se Se Se Se Pd Pd Se Se Se Se Pd Pd Se Se", "substrate_atoms": 108, "positions_from_the_learned_potential_A": [[-3.98, 10.69, 6.55], [-3.98, 2.1, 7.79], [-5.98, 8.02, 8.13], [-5.97, 0.03, 8.67], [-5.97, 4.68, 9.8], [-3.98, 7.64, 9.9], [-5.97, 2.11, 10.58], [-3.98, 10.21, 10.68], [-7.96, 5.53, 11.8], [-7.96, 2.52, 12.32], [-5.97, 7.59, 12.63], [-5.97, 5.19, 13.97], [-5.97, 10.71, 14.58], [-5.97, 2.07, 15.92], [-3.98, 8.04, 16.23], [-3.98, 0.01, 16.75], [-7.96, 4.68, 17.9], [-5.97, 7.61, 17.97], [-3.98, 2.09, 18.67], [-5.97, 10.2, 18.75], [-5.97, 5.53, 19.9], [-5.97, 2.52, 20.42], [-7.96, 7.59, 20.73], [-3.98, 5.19, 22.06], [-3.98, 10.71, 22.68], [-3.98, 2.07, 24.01], [-5.97, 8.04, 24.32], [-5.97, 11.03, 24.84], [-5.98, 4.67, 25.94], [-3.98, 7.62, 26.07], [-5.98, 2.1, 26.75], [-3.97, 10.2, 26.85], [-7.95, 5.54, 27.95], [-7.96, 2.52, 28.52], [-5.98, 7.65, 28.75], [-5.94, 5.28, 30.1], [-11.94, 10.69, 6.55], [-11.94, 2.1, 7.79], [-2.0, 8.02, 8.13], [-1.99, 0.03, 8.67], [-1.99, 4.68, 9.8], [-0.0, 7.64, 9.9], [-1.99, 2.11, 10.58], [-0.0, 10.21, 10.68], [-3.98, 5.53, 11.8], [-3.98, 2.52, 12.32], [-1.99, 7.59, 12.63], [-1.99, 5.19, 13.97], [-1.99, 10.71, 14.58], [-1.99, 2.07, 15.92], [-0.0, 8.04, 16.23], [-0.0, 0.01, 16.75], [-3.98, 4.68, 17.9], [-1.99, 7.61, 17.97], [-0.0, 2.09, 18.67], [-1.99, 10.2, 18.75], [-1.99, 5.53, 19.9], [-1.99, 2.52, 20.42], [-3.98, 7.59, 20.73], [-0.0, 5.19, 22.06], [-0.0, 10.71, 22.68], [-0.0, 2.07, 24.01], [-1.99, 8.04, 24.32], [-1.99, 11.03, 24.84], [-2.0, 4.65, 25.92], [-0.0, 7.63, 26.07], [-2.01, 2.09, 26.75], [-0.0, 10.19, 26.85], [-3.99, 5.52, 27.95], [-3.99, 2.48, 28.52], [-1.99, 7.52, 28.86], [-1.98, 5.01, 30.01], [-7.96, 10.69, 6.55], [-7.96, 2.1, 7.79], [-9.96, 8.02, 8.13], [-9.95, 0.03, 8.67], [-9.95, 4.68, 9.8], [-7.96, 7.64, 9.9], [-9.95, 2.11, 10.58], [-7.96, 10.21, 10.68], [-11.94, 5.53, 11.8], [-11.94, 2.52, 12.32], [-9.95, 7.59, 12.63], [-9.95, 5.19, 13.97], [-9.95, 10.71, 14.58], [-9.95, 2.07, 15.92], [-7.96, 8.04, 16.23], [-7.96, 0.01, 16.75], [-11.94, 4.68, 17.9], [-9.95, 7.61, 17.97], [-7.96, 2.09, 18.67], [-9.95, 10.2, 18.75], [-9.95, 5.53, 19.9], [-9.95, 2.52, 20.42], [-11.94, 7.59, 20.73], [-7.96, 5.19, 22.06], [-7.96, 10.71, 22.68], [-7.96, 2.07, 24.01], [-9.95, 8.04, 24.32], [-9.95, 11.03, 24.84], [-9.94, 4.67, 25.93], [-7.96, 7.63, 26.07], [-9.94, 2.1, 26.75], [-7.96, 10.2, 26.84], [-11.94, 5.51, 27.92], [-0.0, 2.47, 28.5], [-9.93, 7.61, 28.78], [-10.01, 5.18, 30.05], [-11.24, 0.23, 53.93], [-2.29, 9.63, 53.93], [-4.55, 9.09, 53.12], [-1.56, 6.29, 53.12], [-3.85, 6.88, 52.41], [-0.86, 8.5, 52.41], [-3.95, 9.64, 49.99], [-0.97, 0.23, 49.99], [-4.67, 6.31, 49.23], [-1.68, 9.07, 49.23], [-11.35, 8.5, 48.46], [-2.39, 6.87, 48.45], [-11.34, 0.22, 45.98], [-2.38, 9.63, 45.99], [-4.66, 9.07, 45.21], [-1.67, 6.31, 45.21], [-3.94, 6.89, 44.44], [-0.96, 8.51, 44.43], [-3.95, 9.65, 41.96], [-0.98, 0.24, 41.97], [-4.67, 6.31, 41.19], [-1.68, 9.07, 41.19], [-11.35, 8.5, 40.42], [-2.39, 6.87, 40.41], [-11.34, 0.22, 37.94], [-2.38, 9.63, 37.95], [-4.66, 9.07, 37.17], [-1.67, 6.31, 37.17], [-3.95, 6.87, 36.41], [-0.96, 8.5, 36.4], [-3.92, 9.75, 34.08], [-0.91, 0.38, 33.87], [-4.63, 6.29, 33.34], [-1.61, 9.12, 33.47], [-11.32, 8.51, 32.6], [-2.37, 6.98, 32.71], [-5.27, 0.23, 53.93], [-8.26, 9.63, 53.93], [-10.52, 9.09, 53.12], [-7.54, 6.29, 53.12], [-9.82, 6.88, 52.41], [-6.84, 8.5, 52.41], [-9.92, 9.64, 49.99], [-6.94, 0.23, 49.99], [-10.64, 6.31, 49.23], [-7.65, 9.07, 49.23], [-5.38, 8.5, 48.46], [-8.36, 6.87, 48.45], [-5.37, 0.22, 45.98], [-8.35, 9.63, 45.99], [-10.63, 9.07, 45.21], [-7.64, 6.31, 45.21], [-9.92, 6.89, 44.44], [-6.94, 8.51, 44.43], [-9.92, 9.65, 41.96], [-6.95, 0.24, 41.97], [-10.64, 6.31, 41.19], [-7.65, 9.07, 41.19], [-5.38, 8.5, 40.42], [-8.36, 6.87, 40.41], [-5.37, 0.22, 37.94], [-8.35, 9.63, 37.95], [-10.63, 9.07, 37.17], [-7.64, 6.31, 37.17], [-9.92, 6.87, 36.41], [-6.93, 8.5, 36.4], [-9.88, 9.73, 34.04], [-6.87, 0.32, 33.92], [-10.6, 6.29, 33.31], [-7.58, 9.09, 33.41], [-5.33, 8.51, 32.61], [-8.31, 6.93, 32.63], [-11.24, 5.75, 53.93], [-2.29, 4.11, 53.93], [-4.55, 3.57, 53.12], [-1.56, 0.77, 53.12], [-3.85, 1.36, 52.41], [-0.86, 2.98, 52.41], [-3.95, 4.12, 49.99], [-0.97, 5.74, 49.99], [-4.67, 0.8, 49.23], [-1.68, 3.55, 49.23], [-11.35, 2.98, 48.46], [-2.39, 1.35, 48.45], [-11.34, 5.74, 45.98], [-2.38, 4.11, 45.99], [-4.66, 3.55, 45.21], [-1.67, 0.79, 45.21], [-3.94, 1.37, 44.44], [-0.96, 2.99, 44.43], [-3.95, 4.13, 41.96], [-0.98, 5.75, 41.97], [-4.67, 0.8, 41.19], [-1.68, 3.55, 41.19], [-11.35, 2.98, 40.42], [-2.39, 1.35, 40.41], [-11.34, 5.74, 37.94], [-2.38, 4.11, 37.95], [-4.66, 3.55, 37.17], [-1.67, 0.79, 37.17], [-3.94, 1.36, 36.42], [-0.96, 2.98, 36.41], [-3.88, 4.02, 33.77], [-0.92, 5.59, 33.96], [-4.6, 0.8, 33.08], [-1.64, 3.51, 32.87], [-11.26, 2.95, 32.19], [-2.34, 1.27, 32.17], [-5.27, 5.75, 53.93], [-8.26, 4.11, 53.93], [-10.52, 3.57, 53.12], [-7.54, 0.77, 53.12], [-9.82, 1.36, 52.41], [-6.84, 2.98, 52.41], [-9.92, 4.12, 49.99], [-6.94, 5.74, 49.99], [-10.64, 0.8, 49.23], [-7.65, 3.55, 49.23], [-5.38, 2.98, 48.46], [-8.36, 1.35, 48.45], [-5.37, 5.74, 45.98], [-8.35, 4.11, 45.99], [-10.63, 3.55, 45.21], [-7.64, 0.79, 45.21], [-9.92, 1.37, 44.44], [-6.94, 2.99, 44.43], [-9.92, 4.13, 41.96], [-6.95, 5.75, 41.97], [-10.64, 0.8, 41.19], [-7.65, 3.55, 41.19], [-5.38, 2.98, 40.42], [-8.36, 1.35, 40.41], [-5.37, 5.74, 37.94], [-8.35, 4.11, 37.95], [-10.63, 3.55, 37.17], [-7.64, 0.79, 37.17], [-9.92, 1.36, 36.42], [-6.93, 2.98, 36.41], [-9.9, 4.02, 33.84], [-6.9, 5.62, 34.02], [-10.56, 0.8, 33.08], [-7.61, 3.5, 33.06], [-5.36, 2.94, 32.25], [-8.29, 1.29, 32.26]], "relaxed_positions_A": [[-3.98, 10.69, 6.55], [-3.98, 2.1, 7.79], [-5.98, 8.02, 8.13], [-5.97, 0.03, 8.67], [-5.97, 4.68, 9.8], [-3.98, 7.64, 9.9], [-5.97, 2.11, 10.58], [-3.98, 10.21, 10.68], [-7.96, 5.53, 11.8], [-7.96, 2.52, 12.32], [-5.97, 7.59, 12.63], [-5.97, 5.19, 13.97], [-5.97, 10.71, 14.58], [-5.97, 2.07, 15.92], [-3.98, 8.04, 16.23], [-3.98, 0.01, 16.75], [-7.96, 4.68, 17.9], [-5.97, 7.61, 17.97], [-3.98, 2.09, 18.67], [-5.97, 10.2, 18.75], [-5.97, 5.53, 19.9], [-5.97, 2.52, 20.42], [-7.96, 7.59, 20.73], [-3.98, 5.19, 22.06], [-3.98, 10.71, 22.68], [-3.98, 2.07, 24.01], [-5.97, 8.04, 24.32], [-5.97, 11.04, 24.85], [-5.97, 4.67, 25.97], [-3.98, 7.62, 26.06], [-5.98, 2.08, 26.77], [-3.98, 10.2, 26.84], [-7.96, 5.56, 27.94], [-7.96, 2.53, 28.53], [-5.98, 7.66, 28.75], [-5.95, 5.28, 30.1], [-11.94, 10.69, 6.55], [-11.94, 2.1, 7.79], [-2.0, 8.02, 8.13], [-1.99, 0.03, 8.67], [-1.99, 4.68, 9.8], [-0.0, 7.64, 9.9], [-1.99, 2.11, 10.58], [-0.0, 10.21, 10.68], [-3.98, 5.53, 11.8], [-3.98, 2.52, 12.32], [-1.99, 7.59, 12.63], [-1.99, 5.19, 13.97], [-1.99, 10.71, 14.58], [-1.99, 2.07, 15.92], [0.0, 8.04, 16.23], [0.0, 0.01, 16.75], [-3.98, 4.68, 17.9], [-1.99, 7.61, 17.97], [0.0, 2.09, 18.67], [-1.99, 10.2, 18.75], [-1.99, 5.53, 19.9], [-1.99, 2.52, 20.42], [-3.98, 7.59, 20.73], [0.0, 5.19, 22.06], [0.0, 10.71, 22.68], [0.0, 2.07, 24.01], [-1.99, 8.04, 24.32], [-1.99, 11.04, 24.84], [-2.0, 4.65, 25.94], [-0.0, 7.62, 26.06], [-2.0, 2.08, 26.77], [-0.0, 10.2, 26.84], [-3.98, 5.54, 27.95], [-3.99, 2.5, 28.53], [-1.99, 7.56, 28.85], [-1.98, 5.05, 30.01], [-7.96, 10.69, 6.55], [-7.96, 2.1, 7.79], [-9.96, 8.02, 8.13], [-9.95, 0.03, 8.67], [-9.95, 4.68, 9.8], [-7.96, 7.64, 9.9], [-9.95, 2.11, 10.58], [-7.96, 10.21, 10.68], [-11.94, 5.53, 11.8], [-11.94, 2.52, 12.32], [-9.95, 7.59, 12.63], [-9.95, 5.19, 13.97], [-9.95, 10.71, 14.58], [-9.95, 2.07, 15.92], [-7.96, 8.04, 16.23], [-7.96, 0.01, 16.75], [-11.94, 4.68, 17.9], [-9.95, 7.61, 17.97], [-7.96, 2.09, 18.67], [-9.95, 10.2, 18.75], [-9.95, 5.53, 19.9], [-9.95, 2.52, 20.42], [-11.94, 7.59, 20.73], [-7.96, 5.19, 22.06], [-7.96, 10.71, 22.68], [-7.96, 2.07, 24.01], [-9.95, 8.04, 24.32], [-9.95, 11.04, 24.84], [-9.95, 4.66, 25.96], [-7.96, 7.62, 26.06], [-9.94, 2.09, 26.77], [-7.96, 10.2, 26.84], [-11.95, 5.53, 27.93], [-0.0, 2.49, 28.51], [-9.94, 7.61, 28.81], [-9.99, 5.16, 30.05], [-11.25, 0.23, 53.97], [-2.29, 9.63, 53.96], [-4.56, 9.09, 53.15], [-1.57, 6.29, 53.15], [-3.85, 6.88, 52.44], [-0.87, 8.5, 52.44], [-3.96, 9.64, 50.02], [-0.97, 0.22, 50.02], [-4.67, 6.31, 49.26], [-1.68, 9.07, 49.26], [-11.35, 8.5, 48.49], [-2.39, 6.87, 48.48], [-11.34, 0.22, 46.01], [-2.38, 9.63, 46.02], [-4.66, 9.07, 45.24], [-1.68, 6.31, 45.24], [-3.95, 6.89, 44.47], [-0.97, 8.51, 44.46], [-3.95, 9.65, 41.99], [-0.98, 0.24, 42.0], [-4.67, 6.31, 41.22], [-1.68, 9.07, 41.22], [-11.35, 8.5, 40.45], [-2.39, 6.87, 40.44], [-11.34, 0.22, 37.97], [-2.38, 9.63, 37.98], [-4.66, 9.07, 37.2], [-1.68, 6.31, 37.2], [-3.94, 6.87, 36.43], [-0.95, 8.5, 36.43], [-3.91, 9.74, 34.11], [-0.91, 0.37, 33.9], [-4.63, 6.28, 33.38], [-1.62, 9.11, 33.5], [-11.34, 8.49, 32.62], [-2.38, 6.98, 32.72], [-5.28, 0.23, 53.97], [-8.26, 9.63, 53.96], [-10.53, 9.09, 53.15], [-7.54, 6.29, 53.15], [-9.82, 6.88, 52.44], [-6.84, 8.5, 52.44], [-9.93, 9.64, 50.02], [-6.94, 0.22, 50.02], [-10.64, 6.31, 49.26], [-7.65, 9.07, 49.26], [-5.38, 8.5, 48.49], [-8.36, 6.87, 48.48], [-5.37, 0.22, 46.01], [-8.35, 9.63, 46.02], [-10.63, 9.07, 45.24], [-7.65, 6.31, 45.24], [-9.92, 6.89, 44.47], [-6.94, 8.51, 44.46], [-9.92, 9.65, 41.99], [-6.95, 0.24, 42.0], [-10.64, 6.31, 41.22], [-7.65, 9.07, 41.22], [-5.38, 8.5, 40.45], [-8.36, 6.87, 40.44], [-5.37, 0.22, 37.97], [-8.35, 9.63, 37.98], [-10.63, 9.07, 37.2], [-7.65, 6.31, 37.2], [-9.91, 6.87, 36.43], [-6.93, 8.5, 36.43], [-9.87, 9.72, 34.05], [-6.87, 0.32, 33.94], [-10.6, 6.29, 33.33], [-7.58, 9.08, 33.43], [-5.33, 8.49, 32.64], [-8.32, 6.94, 32.63], [-11.25, 5.75, 53.97], [-2.29, 4.11, 53.96], [-4.56, 3.57, 53.15], [-1.57, 0.77, 53.15], [-3.85, 1.36, 52.44], [-0.87, 2.98, 52.44], [-3.96, 4.12, 50.02], [-0.97, 5.74, 50.02], [-4.67, 0.8, 49.26], [-1.68, 3.55, 49.26], [-11.35, 2.98, 48.49], [-2.39, 1.35, 48.48], [-11.34, 5.73, 46.01], [-2.38, 4.11, 46.02], [-4.66, 3.55, 45.24], [-1.68, 0.79, 45.24], [-3.95, 1.37, 44.47], [-0.97, 2.99, 44.46], [-3.95, 4.13, 41.99], [-0.98, 5.75, 42.0], [-4.67, 0.8, 41.22], [-1.68, 3.55, 41.22], [-11.35, 2.98, 40.45], [-2.39, 1.35, 40.44], [-11.34, 5.73, 37.97], [-2.38, 4.11, 37.98], [-4.66, 3.55, 37.2], [-1.68, 0.79, 37.2], [-3.94, 1.37, 36.44], [-0.95, 2.98, 36.43], [-3.88, 4.01, 33.81], [-0.91, 5.59, 33.99], [-4.6, 0.8, 33.11], [-1.64, 3.51, 32.92], [-11.28, 2.94, 32.22], [-2.35, 1.27, 32.2], [-5.28, 5.75, 53.97], [-8.26, 4.11, 53.96], [-10.53, 3.57, 53.15], [-7.54, 0.77, 53.15], [-9.82, 1.36, 52.44], [-6.84, 2.98, 52.44], [-9.93, 4.12, 50.02], [-6.94, 5.74, 50.02], [-10.64, 0.8, 49.26], [-7.65, 3.55, 49.26], [-5.38, 2.98, 48.49], [-8.36, 1.35, 48.48], [-5.37, 5.73, 46.01], [-8.35, 4.11, 46.02], [-10.63, 3.55, 45.24], [-7.65, 0.79, 45.24], [-9.92, 1.37, 44.47], [-6.94, 2.99, 44.46], [-9.92, 4.13, 41.99], [-6.95, 5.75, 42.0], [-10.64, 0.8, 41.22], [-7.65, 3.55, 41.22], [-5.38, 2.98, 40.45], [-8.36, 1.35, 40.44], [-5.37, 5.73, 37.97], [-8.35, 4.11, 37.98], [-10.63, 3.55, 37.2], [-7.65, 0.79, 37.2], [-9.91, 1.37, 36.44], [-6.92, 2.97, 36.43], [-9.89, 4.01, 33.87], [-6.9, 5.62, 34.03], [-10.57, 0.8, 33.1], [-7.61, 3.5, 33.08], [-5.36, 2.93, 32.27], [-8.3, 1.29, 32.27]], "largest_force_eV_per_A": 0.031}, "notes_on_the_results": {"warnings": ["The comparison with measurements had no search of the whole zone, and took every spin–orbit shift from r²SCAN, so it doesn't test how the edges of HfGeTe₄ and PdSe₂ are found here."]}, "run_times": ["structure search with the learned potential PET-MAD and D3 (252 atoms): 308 s on 16 vCPUs (AMD EPYC).", "r²SCAN+rVV10 potentials and edges of a bulk crystal in our DFT code, 2 runs (12 atoms): 7 to 13 s each on 16 vCPUs (AMD EPYC, Intel Xeon).", "HSE06 band edges of a bulk crystal in our DFT code, 2 runs (12 atoms): 19 to 47 s each on 16 vCPUs (AMD EPYC, Intel Xeon).", "r²SCAN+rVV10 relaxation of a slab in our DFT code (252 atoms): 1,026 s on 60 vCPUs (Intel Xeon).", "r²SCAN+rVV10 single point of a slab in our DFT code (252 atoms): 610 s on 60 vCPUs (Intel Xeon).", "r²SCAN+rVV10 relaxation of a slab in our DFT code, 2 runs (108 to 144 atoms): 185 to 334 s each on 16 vCPUs (AMD EPYC, Intel Xeon).", "r²SCAN+rVV10 single point of a slab in our DFT code, 2 runs (108 to 144 atoms): 100 to 305 s each on 16 vCPUs (AMD EPYC, Intel Xeon).", "r²SCAN+rVV10 relaxation of a slab in our DFT code, with no result as it stopped with an error, 2 runs: 694 to 964 s each on 16 vCPUs (AMD EPYC, Intel Xeon).", "r²SCAN+rVV10 single point of a slab in our DFT code, with no result as it stopped with an error, 2 runs: 700 to 1,309 s each on 16 vCPUs (Intel Xeon).", "HSE06 band edges of HfGeTe₄, at listed points and over the zone, in our DFT code (12 atoms): 35 s on 16 vCPUs (Intel Xeon).", "HSE06 band edges of HfGeTe₄ over the zone, without and with spin–orbit coupling, each started from r²SCAN, in our DFT code (12 atoms): 286 s on 16 vCPUs (Intel Xeon).", "HSE06 band edges of PdSe₂, at listed points and over the zone, in our DFT code (12 atoms): 21 s on 16 vCPUs (AMD EPYC).", "HSE06 band edges of PdSe₂ over the zone, without and with spin–orbit coupling, each started from r²SCAN, in our DFT code (12 atoms): 339 s on 16 vCPUs (Intel Xeon)."]}